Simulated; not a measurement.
{"material": "Fm-3m SrTe(100) on R-3c AlF₃(10-14)", "family": "junctions of semiconductors and insulators", "design": {"substrate": "AlF3", "film": "SrTe", "fit": 1}, "method": "One abrupt interface between two stoichiometric slabs in vacuum, at 0 K, with the film strained to the substrate. Indices are on the axes of each space group's standard setting. Each crystal was relaxed beforehand in r²SCAN+rVV10 in VASP. The learned potential PET-MAD ranked its faces and endings, and with D3 chose the arrangement, and but for magnetic metals and some other magnets set the film's thinning and inner displacements and each slab's far face, which DFT holds as they are. r²SCAN+rVV10 in our DFT code (PAW, 480 eV, dipole correction) relaxed up to 6 Å on each side of the interface, and the same atoms of each slab alone, for up to three pairs of endings. The values are those of the pair with the highest work of separation less the cost of its two cuts, which is the potential's less what the bare slabs gain in DFT. Band edges are those of the unstrained bulk crystals in HSE06, plus any spin–orbit shift from r²SCAN in VASP, lined up by the atoms' potentials in each slab's middle, and followed to the interface along any field there.", "check_against_measurements": {"summary": "The valence offsets were compared with published measurements on 103 pairs, whatever face was measured, and the conduction offsets on 40, many of them derived from measured gaps. They were 0.91 and 0.93 eV off (root mean square). Half of the valence offsets were within 0.38 eV, but 19 missed by over 1 eV, and the worst by 3.9 eV. Sorted afterwards, those with a face that is said to be made neutral by a partly filled plane, or with a warning of a field, did no better than predicting no change, and those with a gap of over 6 eV were about 1.2 eV off. The work and the dipole are unchecked. About a fifth of the library was added after this comparison: most of its magnets, ordered alloys and semimetals, every crystal of over 24 atoms, and those with Pr, Nd or a noble gas.", "properties": {"valence offset": {"bar": "missed, with a mean error in a change of 0.92 eV, against a bar of 0.35 and 1.76 for predicting no change", "least_change_taken_as_resolved": "0.95 eV"}, "conduction offset": {"bar": "missed, with a mean error in a change of 0.70 eV, against a bar of 0.35 and 1.42 for predicting no change", "least_change_taken_as_resolved": "0.95 eV"}}}, "known_limit": "Our DFT code often warns that a k-mesh, which is shifted off Γ, lacks the crystal's symmetry. For 107 bulk crystals with that warning, the HSE06 gaps were within 0.1 eV of VASP's. Its effect on the slabs is untested.", "warnings": ["Nothing tests how far the two crystals would react in time, or whether this interface could be grown. Other faces, endings or oxygen contents can give very different values."], "caution": "Some of these results are doubtful; see the notes after them.", "substrate": {"formula": "AlF3", "space_group": "R-3c", "lattice_lengths_A": [4.795, 4.795, 12.48], "face": "(10-14)", "cells_in_the_ending": 1, "outer_planes_before_relaxing": "F₂, Al₂F₂ at 1.5 Å, F₂ at 2.5 Å, F₂ at 3.0 Å", "on_the_relaxed_bare_face": "each element's outermost atom lies at a depth of 0.0 Å for F and 1.4 Å for Al", "hse06_gap_eV": 10.75, "r2scan_rvv10_gap_without_spin_orbit_coupling_eV": 9.22, "spin_orbit_coupling_included": false, "bare_ionisation_energy_eV": 14.1, "bare_electron_affinity_eV": 3.36}, "film": {"formula": "SrTe", "space_group": "Fm-3m", "lattice_lengths_A": [6.679, 6.679, 6.679], "face": "(100)", "cells_in_the_ending": 1, "outer_planes_before_relaxing": "SrTe, SrTe at 3.3 Å", "on_the_relaxed_bare_face": "each element's outermost atom lies at a depth of 0.0 Å for Te and 0.1 Å for Sr", "note": "The lattice lengths are the unstrained crystal's, and the bare levels the strained film's.", "hse06_gap_eV": 2.2, "r2scan_rvv10_gap_without_spin_orbit_coupling_eV": 2.1, "spin_orbit_coupling_included": true, "bare_ionisation_energy_eV": 4.6, "bare_electron_affinity_eV": 2.4}, "fit": "3 cells of SrTe(100) on 2 of AlF₃(10-14), with [011] along [1-210], in 66.4 Å² and 164 atoms; the film is strained by +1.5% and −2.2% in the plane and +0.4% along its normal", "values": {"valence_offset_eV": 7.32, "conduction_offset_eV": -1.23, "work_of_separation_J_per_m2": 0.64, "shortest_distance_across_A": 2.35, "interface_dipole_eV": -2.19, "alignment": "straddling (type I), with the lower conduction edge in SrTe and the higher valence edge in SrTe"}, "standard_errors": {"valence_offset_eV": 0.02, "conduction_offset_eV": 0.02, "interface_dipole_eV": 0.03}, "definitions": {"valence_offset_eV": "The film's valence edge less the substrate's.", "conduction_offset_eV": "The film's conduction edge less the substrate's.", "work_of_separation_J_per_m2": "The energy to part the interface into two relaxed slabs, with the film still strained.", "shortest_distance_across_A": "The shortest distance between an atom of the substrate and one of the film.", "interface_dipole_eV": "How far joining raises the film's levels against the substrate's, from where a common vacuum level puts them.", "standard_errors": "Rough allowances for tied endings, a field in a slab, charge in r²SCAN's bands or a semimetal's gap on the k-mesh. They aren't statistical, and leave out the method's own error."}, "search": ["the learned potential PET-MAD, with D3's dispersion, relaxed 30 placings of 3 pairs of endings, and has a work of separation of 0.74 J/m² for this one", "AlF₃ ends, before relaxing and in one cell of its face, in F₂, Al₂F₂ at 1.5 Å, F₂ at 2.5 Å, F₂ at 3.0 Å", "SrTe ends, before relaxing and in one cell of its face, in SrTe, SrTe at 3.3 Å"], "other_endings": ["in the same DFT with AlF₃ ending in F, F at 0.5 Å, Al₂F₂ at 1.5 Å, F₂ at 2.5 Å (the cut goes through a plane of F₂, and leaves it partly filled, with F), which ranks 0.02 J/m² behind: valence offset +7.28 eV, conduction offset −1.27 eV, dipole −2.24 eV and work of separation 0.64 J/m², with a bare ionisation energy of 14.12 eV for AlF₃ and Sr–F nearest across (its joined cell's furthest atom, of F, moved 0.69 Å; less sure, for a rearranged bare slab)", "in the same DFT with AlF₃ ending in F₂, Al₂F₂ at 1.0 Å, F₂ at 2.0 Å, F₂ at 2.5 Å, which ranks 0.08 J/m² behind: valence offset +6.88 eV, conduction offset −1.66 eV, dipole −2.56 eV and work of separation 0.57 J/m², with a bare ionisation energy of 14.04 eV for AlF₃ and Sr–F nearest across (its joined cell's furthest atom, of F, moved 0.46 Å)", "another pair of endings ties with the first, in this ranking or in the potential's alone, so its values could have come first"], "bonding": "shortest distance across 2.35 Å (Sr–F, the film's atom first); contacts within 1.17 times their covalent radii and 0.7 Å of both atoms' shortest: Sr–F 6.0 per nm² at 2.35–2.47 Å, Te–Al 1.5 per nm² at 2.99 Å", "structure": {"cell_A": [[4.795, 0.0, 0.0], [0.0, 13.851, 0.0], [0.0, 0.0, 53.76]], "symbols": "F F Al Al F F F F F F Al Al F F F F F F Al Al F F F F F F Al Al F F F F F F Al Al F F F F F F Al Al F F F F F F Al Al F F F F F F Al Al F F F F F F Al Al F F F F F F Al Al F F F F F F Al Al F F F F F F Al Al F F F F F F Al Al F F F F F F Al Al F F F F F F Al Al F F F F F F Al Al F F F F Sr Te Sr Te Sr Te Sr Te Sr Te Sr Te Sr Te Sr Te Sr Te Sr Te Sr Te Sr Te Sr Te Sr Te Sr Te Sr Te Sr Te Sr Te", "substrate_atoms": 128, "positions_from_the_learned_potential_A": [[1.8, 1.22, 7.4], [2.83, 4.64, 7.34], [2.38, 1.04, 8.93], [2.4, 4.49, 8.91], [2.9, 2.76, 9.04], [1.91, 6.23, 9.05], [0.9, 4.07, 9.78], [3.9, 0.61, 9.78], [1.41, 1.34, 10.39], [3.39, 4.79, 10.36], [0.01, 4.33, 11.34], [4.78, 0.86, 11.35], [0.51, 6.07, 11.36], [4.3, 2.6, 11.38], [3.33, 0.44, 12.31], [1.46, 3.91, 12.32], [3.84, 4.59, 12.85], [0.94, 1.13, 12.86], [2.4, 0.71, 13.84], [2.4, 4.18, 13.84], [2.88, 2.44, 13.84], [1.91, 5.91, 13.84], [0.96, 3.77, 14.83], [3.84, 0.31, 14.83], [1.44, 0.98, 15.34], [3.35, 4.44, 15.34], [4.8, 4.03, 16.33], [4.8, 0.57, 16.33], [0.48, 5.76, 16.33], [4.31, 2.3, 16.33], [3.35, 0.16, 17.33], [1.44, 3.63, 17.33], [3.84, 4.3, 17.83], [0.96, 0.83, 17.83], [2.4, 0.43, 18.83], [2.4, 3.89, 18.83], [2.88, 2.16, 18.83], [1.91, 5.62, 18.83], [0.96, 3.48, 19.82], [3.84, 0.02, 19.82], [1.44, 0.69, 20.33], [3.35, 4.15, 20.33], [4.8, 3.75, 21.32], [4.8, 0.29, 21.32], [0.48, 5.48, 21.32], [4.31, 2.02, 21.32], [3.37, 6.82, 22.38], [1.31, 3.35, 22.55], [3.72, 4.05, 22.72], [0.92, 0.58, 22.87], [2.38, 0.16, 23.78], [2.47, 3.64, 23.91], [2.9, 1.87, 23.86], [1.94, 5.35, 23.97], [1.4, 3.26, 25.34], [3.91, 6.72, 24.86], [1.53, 0.37, 25.4], [3.8, 3.92, 25.09], [0.05, 3.57, 26.5], [4.79, 0.01, 26.2], [0.68, 5.28, 26.6], [4.56, 1.77, 26.39], [3.5, 3.87, 27.52], [3.65, 13.63, 27.44], [1.8, 8.15, 7.4], [2.83, 11.57, 7.34], [2.38, 7.96, 8.93], [2.4, 11.41, 8.91], [2.9, 9.69, 9.04], [1.91, 13.15, 9.05], [0.9, 10.99, 9.78], [3.9, 7.54, 9.78], [1.41, 8.26, 10.39], [3.39, 11.72, 10.36], [0.01, 11.26, 11.34], [4.78, 7.79, 11.35], [0.51, 12.99, 11.36], [4.3, 9.52, 11.38], [3.33, 7.36, 12.31], [1.46, 10.84, 12.32], [3.84, 11.52, 12.85], [0.94, 8.05, 12.86], [2.4, 7.64, 13.84], [2.4, 11.1, 13.84], [2.88, 9.37, 13.84], [1.91, 12.83, 13.84], [0.96, 10.69, 14.83], [3.84, 7.23, 14.83], [1.44, 7.9, 15.34], [3.35, 11.37, 15.34], [4.8, 10.96, 16.33], [4.8, 7.5, 16.33], [0.48, 12.69, 16.33], [4.31, 9.23, 16.33], [3.35, 7.09, 17.33], [1.44, 10.55, 17.33], [3.84, 11.22, 17.83], [0.96, 7.76, 17.83], [2.4, 7.35, 18.83], [2.4, 10.82, 18.83], [2.88, 9.08, 18.83], [1.91, 12.55, 18.83], [0.96, 10.41, 19.82], [3.84, 6.95, 19.82], [1.44, 7.62, 20.33], [3.35, 11.08, 20.33], [4.8, 10.67, 21.32], [4.8, 7.21, 21.32], [0.48, 12.4, 21.32], [4.31, 8.94, 21.32], [3.33, 13.73, 22.31], [1.43, 10.23, 22.33], [3.84, 10.96, 22.84], [0.97, 7.47, 22.87], [2.42, 7.08, 23.87], [2.37, 10.56, 23.77], [2.89, 8.84, 23.9], [1.86, 12.28, 23.79], [0.97, 10.18, 24.89], [3.86, 13.57, 24.76], [1.52, 7.36, 25.45], [3.29, 10.92, 25.27], [4.66, 10.51, 26.23], [0.03, 6.95, 26.37], [0.59, 12.14, 26.34], [4.55, 8.75, 26.41], [3.82, 10.67, 27.69], [3.5, 6.65, 27.39], [1.03, 12.23, 46.29], [3.43, 0.69, 46.42], [3.43, 0.69, 43.08], [1.03, 12.23, 43.03], [1.03, 12.22, 39.72], [3.43, 0.68, 39.72], [3.43, 0.68, 36.37], [1.03, 12.22, 36.37], [1.04, 12.24, 33.08], [3.43, 0.73, 33.1], [3.44, 0.59, 29.76], [1.09, 12.22, 29.91], [1.03, 7.61, 46.29], [3.43, 9.92, 46.42], [3.43, 9.92, 43.08], [1.03, 7.61, 43.03], [1.03, 7.61, 39.72], [3.43, 9.92, 39.72], [3.43, 9.92, 36.37], [1.03, 7.61, 36.37], [1.02, 7.58, 32.95], [3.43, 9.88, 33.16], [3.43, 9.94, 29.91], [1.03, 7.64, 29.58], [1.03, 2.99, 46.29], [3.43, 5.3, 46.42], [3.43, 5.3, 43.08], [1.03, 2.99, 43.03], [1.03, 2.99, 39.72], [3.43, 5.3, 39.72], [3.43, 5.3, 36.37], [1.03, 2.99, 36.37], [1.02, 3.0, 32.9], [3.42, 5.29, 32.98], [3.39, 5.32, 29.51], [1.04, 2.93, 29.46]], "relaxed_positions_A": [[1.8, 1.22, 7.4], [2.83, 4.64, 7.34], [2.38, 1.04, 8.93], [2.4, 4.49, 8.91], [2.9, 2.76, 9.04], [1.91, 6.23, 9.05], [0.9, 4.07, 9.78], [3.9, 0.61, 9.78], [1.41, 1.34, 10.39], [3.39, 4.79, 10.36], [0.01, 4.33, 11.34], [4.78, 0.86, 11.35], [0.51, 6.07, 11.36], [4.3, 2.6, 11.38], [3.33, 0.44, 12.31], [1.46, 3.91, 12.32], [3.84, 4.59, 12.85], [0.94, 1.13, 12.86], [2.4, 0.71, 13.84], [2.4, 4.18, 13.84], [2.88, 2.44, 13.84], [1.91, 5.91, 13.84], [0.96, 3.77, 14.83], [3.84, 0.31, 14.83], [1.44, 0.98, 15.34], [3.35, 4.44, 15.34], [4.8, 4.03, 16.33], [4.8, 0.57, 16.33], [0.48, 5.76, 16.33], [4.31, 2.3, 16.33], [3.35, 0.16, 17.33], [1.44, 3.63, 17.33], [3.84, 4.3, 17.83], [0.96, 0.83, 17.83], [2.4, 0.43, 18.83], [2.4, 3.89, 18.83], [2.88, 2.16, 18.83], [1.91, 5.62, 18.83], [0.96, 3.48, 19.82], [3.84, 0.02, 19.82], [1.44, 0.69, 20.33], [3.35, 4.15, 20.33], [4.8, 3.75, 21.32], [4.8, 0.29, 21.32], [0.48, 5.48, 21.32], [4.31, 2.02, 21.32], [3.37, 6.83, 22.36], [1.3, 3.36, 22.54], [3.71, 4.04, 22.69], [0.93, 0.58, 22.84], [2.39, 0.16, 23.78], [2.48, 3.64, 23.93], [2.88, 1.87, 23.81], [1.96, 5.36, 23.96], [1.42, 3.26, 25.32], [3.93, 6.75, 24.85], [1.51, 0.36, 25.36], [3.85, 3.9, 25.04], [0.05, 3.56, 26.52], [4.77, 0.01, 26.2], [0.66, 5.28, 26.56], [4.52, 1.76, 26.31], [3.42, 3.9, 27.42], [3.61, 13.63, 27.41], [1.8, 8.15, 7.4], [2.83, 11.57, 7.34], [2.38, 7.96, 8.93], [2.4, 11.41, 8.91], [2.9, 9.69, 9.04], [1.91, 13.15, 9.05], [0.9, 10.99, 9.78], [3.9, 7.54, 9.78], [1.41, 8.26, 10.39], [3.39, 11.72, 10.36], [0.01, 11.26, 11.34], [4.78, 7.79, 11.35], [0.51, 12.99, 11.36], [4.3, 9.52, 11.38], [3.33, 7.36, 12.31], [1.46, 10.84, 12.32], [3.84, 11.52, 12.85], [0.94, 8.05, 12.86], [2.4, 7.64, 13.84], [2.4, 11.1, 13.84], [2.88, 9.37, 13.84], [1.91, 12.83, 13.84], [0.96, 10.69, 14.83], [3.84, 7.23, 14.83], [1.44, 7.9, 15.34], [3.35, 11.37, 15.34], [4.8, 10.96, 16.33], [4.8, 7.5, 16.33], [0.48, 12.69, 16.33], [4.31, 9.23, 16.33], [3.35, 7.09, 17.33], [1.44, 10.55, 17.33], [3.84, 11.22, 17.83], [0.96, 7.76, 17.83], [2.4, 7.35, 18.83], [2.4, 10.82, 18.83], [2.88, 9.08, 18.83], [1.91, 12.55, 18.83], [0.96, 10.41, 19.82], [3.84, 6.95, 19.82], [1.44, 7.62, 20.33], [3.35, 11.08, 20.33], [4.8, 10.67, 21.32], [4.8, 7.21, 21.32], [0.48, 12.4, 21.32], [4.31, 8.94, 21.32], [3.33, 13.73, 22.28], [1.42, 10.24, 22.31], [3.82, 10.95, 22.8], [0.99, 7.47, 22.84], [2.43, 7.08, 23.9], [2.36, 10.56, 23.78], [2.87, 8.85, 23.86], [1.86, 12.29, 23.75], [0.97, 10.19, 24.88], [3.86, 13.56, 24.73], [1.51, 7.36, 25.43], [3.31, 10.93, 25.22], [4.65, 10.52, 26.24], [0.04, 6.97, 26.43], [0.57, 12.15, 26.32], [4.5, 8.76, 26.37], [3.74, 10.69, 27.65], [3.42, 6.62, 27.31], [0.99, 12.21, 46.23], [3.38, 0.67, 46.35], [3.38, 0.67, 43.01], [0.98, 12.22, 42.97], [0.98, 12.21, 39.66], [3.38, 0.67, 39.66], [3.38, 0.67, 36.31], [0.98, 12.21, 36.31], [0.98, 12.22, 33.03], [3.37, 0.71, 33.01], [3.37, 0.57, 29.71], [1.02, 12.21, 29.82], [0.99, 7.6, 46.23], [3.38, 9.91, 46.35], [3.38, 9.91, 43.01], [0.98, 7.6, 42.97], [0.98, 7.59, 39.66], [3.38, 9.9, 39.66], [3.38, 9.9, 36.31], [0.98, 7.59, 36.31], [0.96, 7.56, 32.91], [3.37, 9.86, 33.07], [3.36, 9.93, 29.85], [0.95, 7.64, 29.37], [0.99, 2.98, 46.23], [3.38, 5.29, 46.35], [3.38, 5.29, 43.01], [0.98, 2.98, 42.97], [0.98, 2.98, 39.66], [3.38, 5.29, 39.66], [3.38, 5.29, 36.31], [0.98, 2.98, 36.31], [0.96, 2.99, 32.89], [3.36, 5.28, 32.85], [3.3, 5.3, 29.39], [0.97, 2.88, 29.28]], "largest_force_eV_per_A": 0.093}, "notes_on_the_results": {"warnings": ["The joined cell has rearranged, moving an atom of F in AlF₃ by 2.5 Å, and another search could end elsewhere.", "Alone, the slab of AlF₃ has rearranged, moving an atom of F by 1.9 Å, much as in the joined cell. Its bare levels are that slab's, and the work is measured against it."]}, "run_times": ["structure search with the learned potential PET-MAD and D3 (164 atoms): 769 s on 16 vCPUs (AMD EPYC).", "r²SCAN+rVV10 potentials and edges of a bulk crystal in our DFT code, 2 runs (2 to 8 atoms): 7 to 9 s each on 16 vCPUs (AMD EPYC).", "HSE06 band edges of a bulk crystal in our DFT code, 2 runs (2 to 8 atoms): 7 to 10 s each on 16 vCPUs (AMD EPYC, Intel Xeon).", "r²SCAN+rVV10 relaxation of a slab in our DFT code, 7 runs (36 to 164 atoms): 17 to 1,161 s each on 16 vCPUs (AMD EPYC, Intel Xeon).", "r²SCAN+rVV10 single point of a slab in our DFT code, 7 runs (36 to 164 atoms): 29 to 367 s each on 16 vCPUs (AMD EPYC, Intel Xeon)."]}